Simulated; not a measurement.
{"series": "Slip in B20 CoSi", "what_changes": "the fault or slip", "about": "These values are gathered from the members' own records, and the series may have further members that aren't given here. A pair of members is compared in the methods that have both. The methods disagree on it if two put it in opposite orders, each by more than any stated margin, and it's otherwise too close to tell if one is within that margin. Signs are counted likewise. A percentage is null where the mean size is within the margin. Agreement between methods doesn't show that they're right.", "quantities": [{"quantity": "the highest energy on the straight path, in mJ/m²", "methods_and_checks": ["r²SCAN relaxed a member in the DFT code, with plane waves and PAW, and any other functional is a single point on that structure, scaled to its own volume but for HSE06 and TASK. The energy of slip hasn't been checked against measurements."], "members": [{"member": "slip by [0 1 0] on (0 0 1)", "note": "For 4 of the structures r²SCAN's search found a state with moments on most atoms of an element, of up to 0.3 μB, and up to 0.2 meV an atom lower. The host isn't a magnet, so that was taken as the functional's error, and the state without spin is given.", "r2SCAN": 1862.0, "PBEsol": 1822.0, "RPBE": 1565.0, "LDA": 1871.0}, {"member": "slip by [1 0 0] on (0 0 1)", "note": "For 11 of the structures r²SCAN's search found a state with moments on most atoms of an element, of up to 0.8 μB, and up to 1.0 meV an atom lower. The host isn't a magnet, so that was taken as the functional's error, and the state without spin is given. Other structures kept more local moments, so their energies may be too low against these. r²SCAN gave atoms moments of up to 0.68 μB, though the host isn't a magnet. It tends to overstate metals' magnetism.", "r2SCAN": 2314.0, "PBEsol": 2384.0, "RPBE": 2017.0, "LDA": 2454.0}, {"member": "slip by [1 1 0] on (0 0 1)", "note": "For 9 of the structures r²SCAN's search found a state with moments on most atoms of an element, of up to 1.0 μB, and up to 6.3 meV an atom lower. The host isn't a magnet, so that was taken as the functional's error, and the state without spin is given. Other structures kept more local moments, so their energies may be too low against these. r²SCAN gave atoms moments of up to 0.59 μB, though the host isn't a magnet. It tends to overstate metals' magnetism.", "r2SCAN": 2831.0, "PBEsol": 2913.0, "RPBE": 2458.0, "LDA": 2999.0}], "agreement": {"margin": 5.0, "all methods": {"on_each_member's_sign": {"agree": 3, "disagree": 0}, "on_each_pair's_order": {"agree": 3, "disagree": 0}}, "PBEsol against r2SCAN": {"on_each_member's_sign": {"agree": 3, "disagree": 0}, "on_each_pair's_order": {"agree": 3, "disagree": 0}, "mean_difference": 37.3, "mean_absolute_difference_as_percent_of_the_mean_size": 2.7, "mean_absolute_difference_in_changes_between_members_as_percent_of_their_mean_size": 12.6}, "RPBE against r2SCAN": {"on_each_member's_sign": {"agree": 3, "disagree": 0}, "on_each_pair's_order": {"agree": 3, "disagree": 0}, "mean_difference": -322.0, "mean_absolute_difference_as_percent_of_the_mean_size": 13.8, "mean_absolute_difference_in_changes_between_members_as_percent_of_their_mean_size": 7.8}, "LDA against r2SCAN": {"on_each_member's_sign": {"agree": 3, "disagree": 0}, "on_each_pair's_order": {"agree": 3, "disagree": 0}, "mean_difference": 106.0, "mean_absolute_difference_as_percent_of_the_mean_size": 4.5, "mean_absolute_difference_in_changes_between_members_as_percent_of_their_mean_size": 16.4}}}]}